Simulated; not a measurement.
{"property": "nucleation of a metal on a surface: a small cluster, flat against heaped", "metal": "Fe", "atoms": 4, "substrate": "bare MgO(100)", "series": ["Fe clusters on bare MgO(100), by the number of atoms", "Clusters of 4 atoms on bare MgO(100), by the metal", "Clusters of 4 Fe atoms, by the substrate"], "slab": "The slab was cut from the bulk crystal, with 3 planes, of which the lowest is held. Its back is bare and relaxed. Its cell has 96 atoms.", "method": "Plane-wave PAW DFT, with a dipole correction, a 2×2 k-mesh shifted off Γ and 0.03 eV of Gaussian smearing, from which the energies are extrapolated to none. r²SCAN+rVV10 (cutoff 570 eV) chose the structures. PBEsol (510 eV) and rev-vdW-DF2 (510 eV) relaxed those again wherever they give a value, with no wider search. All are on r²SCAN+rVV10's lattice. HSE06+D3(BJ) (510 eV) gives single points on r²SCAN+rVV10's structures. In the DFT code each final energy had a search for lower electronic states with collinear spins, which doesn't try every magnetic order. There is no spin–orbit, zero-point or thermal term, and no vibrations were calculated. The free atom is in each method's lowest state, which needn't be the real atom's.", "search": "The learned potentials PET-MAD-S v1.6.0 and PET-OMat-S v1.0.0 (with D3) and a third one relaxed 490 random, grown and altered starts, and any that split or came within 4.3 Å of its periodic image was dropped. r²SCAN+rVV10 at 450 eV on a 1×1 k-mesh shifted off Γ began to relax 18 of their low structures, and went on with 7, of which 3 had the full settings. A potential also chose some of the relaxations' steps, but every structure here ends on DFT's own forces (at most 0.06 eV/Å, or 0.08 in the other relaxed methods).", "definitions": "A cluster is heaped if an atom sits on top of others, or stands over 1.2 Å above one and clearly further from the slab, so an upright one counts. Any other is called flat, and can be tilted, puckered or even three-dimensional. Either may be a saddle. One under which a bond of the slab has parted counts apart, as reacted. Reactions, alloying and defects weren't searched for. But for their difference, the energies are of the lower of flat and heaped, and a positive binding is a gain.", "known_errors": "This method missed our own marks against measurements. In r²SCAN+rVV10, dimers' binding on metals had a median error of 47% (0.09 eV; always guessing the measured median gives 34%), too strong in 6 of 14, with the right sign in 10 of 11 changes over 0.1 eV. Lone atoms' binding, nearly all on metals, had a median error of 26% (0.53 eV; always guessing the measured median gives 15%), too strong in 21 of 26, with the right sign in 48 of 62 changes over 0.1 eV. Whether the flat cluster of six is the lower gave the observed wetting in 50 of 59 pairs, and wrongly said 'wets' in 9 and 'does not wet' in 0, while guessing that metals alone are wetted gets 50. No nitride, silica or passivated face was among these. A search of twice the effort from another seed, on 25 random pairs of this sort, ended over 0.1 eV lower for 8 of 129 structures and as much higher for 1 (by at most 1.2 eV, or 11% of that one's binding against free atoms). It found 6 forms that the first hadn't, and missed 3. With a denser mesh (and a metal one layer thicker) or a wider sheet, the binding per atom of 12 clusters of four against free atoms moved by at most 0.09 eV (2%). Heaped less flat moved by at most 0.11 eV (10% of its mean size), but for one case whose new search missed the lowest heap, by 2.0 eV.", "doubts": ["Some of these results are doubtful; see the notes after them."], "energies_eV": {"heaped less flat, for the whole cluster (positive if flat is lower)": {"r²SCAN+rVV10": 0.01, "PBEsol": -0.5, "rev-vdW-DF2": -0.52, "HSE06+D3(BJ)": 0.46}, "binding per atom, against lone adatoms": {"r²SCAN+rVV10": 0.85, "PBEsol": 1.58, "rev-vdW-DF2": 1.36, "HSE06+D3(BJ)": 0.43}, "binding of the last atom, against a lone adatom": {"r²SCAN+rVV10": 1.8, "PBEsol": 2.57, "rev-vdW-DF2": 2.29}, "energy per atom over the bulk metal": {"r²SCAN+rVV10": 2.32, "PBEsol": 2.4, "rev-vdW-DF2": 2.23}, "binding per atom, against free atoms": {"r²SCAN+rVV10": 2.56, "PBEsol": 3.25, "rev-vdW-DF2": 2.81, "HSE06+D3(BJ)": 1.87}, "binding against two clusters, of 2 and 2 atoms": {"r²SCAN+rVV10": 2.42, "PBEsol": 2.74, "rev-vdW-DF2": 2.58, "HSE06+D3(BJ)": 2.1}}, "agreement_on_the_sign": {"heaped less flat, for the whole cluster (positive if flat is lower)": "the methods disagree", "binding per atom, against lone adatoms": "all 4 methods agree"}, "structures_in_r²SCAN+rVV10": {"surface_cell_ang": [[11.87, 0.0], [0.0, 11.87]], "flat": {"shape": "planar", "raised_atoms": 0, "distances_between_neighbours_ang": [2.28, 2.28, 2.29, 2.29, 2.63], "each_atom's_nearest_in_the_slab_ang": ["O 2.36, Mg 2.68", "O 2.02", "O 2.36, Mg 2.68", "O 2.02"], "heights_over_the_clean_slab's_highest_atom_but_H_ang": [2.22, 2.02, 2.22, 2.02], "largest_move_of_a_slab_atom_but_H_ang": 0.09, "bader_charge_e": -0.18, "atoms'_Hirshfeld_moments_muB": [3.4, 3.4, 3.4, 3.4], "moment_of_the_cell_muB": 14.0, "highest_filled_and_lowest_empty_level_on_the_mesh_from_the_vacuum_eV": [-3.72, -2.72], "binding_within_the_cluster_lifted_off_and_frozen_eV": 6.86, "binding_of_that_frozen_cluster_to_the_slab_eV": 3.38, "distance_to_its_periodic_image_ang": 9.6, "atoms_from_its_middle_ang": ["Fe -0.93 -0.93 0.10", "Fe -1.31 1.31 -0.10", "Fe 0.93 0.93 0.10", "Fe 1.31 -1.31 -0.10"], "nearest_slab_atoms_ang": ["O -1.53 1.53 -2.10", "O 1.53 -1.53 -2.10", "O 1.49 1.49 -2.13", "O -1.49 -1.49 -2.13", "Mg 0.00 0.00 -2.23", "Mg 0.02 3.02 -2.09", "Mg -3.03 -0.02 -2.09", "Mg 3.03 0.02 -2.09", "Mg -0.02 -3.03 -2.09", "Mg -3.01 3.01 -2.17", "Mg 3.01 -3.01 -2.17"]}, "heaped": {"shape": "three-dimensional", "raised_atoms": 2, "distances_between_neighbours_ang": [2.28, 2.28, 2.29, 2.29, 2.42, 2.53], "each_atom's_nearest_in_the_slab_ang": ["Mg 3.41", "O 1.99", "Mg 3.53", "O 1.95"], "heights_over_the_clean_slab's_highest_atom_but_H_ang": [3.43, 2.04, 3.53, 1.98], "largest_move_of_a_slab_atom_but_H_ang": 0.14, "bader_charge_e": -0.16, "atoms'_Hirshfeld_moments_muB": [3.6, 3.3, 3.6, 3.1], "moment_of_the_cell_muB": 14.0, "highest_filled_and_lowest_empty_level_on_the_mesh_from_the_vacuum_eV": [-3.63, -2.77], "binding_within_the_cluster_lifted_off_and_frozen_eV": 7.55, "binding_of_that_frozen_cluster_to_the_slab_eV": 2.68, "distance_to_its_periodic_image_ang": 9.3, "atoms_from_its_middle_ang": ["Fe -0.02 1.24 0.68", "Fe 1.29 -0.03 -0.70", "Fe -0.02 -1.18 0.78", "Fe -1.24 -0.03 -0.77"], "nearest_slab_atoms_ang": ["O -1.55 -0.02 -2.69", "O 1.49 -0.02 -2.68", "Mg -0.02 -1.62 -2.72", "Mg -0.02 1.59 -2.71", "Mg 2.99 -1.55 -2.78", "Mg 2.99 1.51 -2.78", "Mg -3.04 -1.55 -2.78", "Mg -3.04 1.51 -2.78"]}}, "states_in_HSE06+D3(BJ)": {"flat": {"moment_of_the_cell_muB": 14.0, "highest_filled_and_lowest_empty_level_on_the_mesh_from_the_vacuum_eV": [-3.86, -2.45]}, "heaped": {"moment_of_the_cell_muB": 14.0, "highest_filled_and_lowest_empty_level_on_the_mesh_from_the_vacuum_eV": [-3.72, -2.39]}, "clean slab": {"band_edges_from_the_vacuum_on_a_2x2_mesh_through_Gamma_eV": [-6.11, -1.22]}, "D3's_part_of_heaped_less_flat_which_can_jump_with_coordination_eV": 0.61}, "lone_adatom": {"binding_against_the_free_atom_eV": {"r²SCAN+rVV10": 1.71, "PBEsol": 1.67, "rev-vdW-DF2": 1.44, "HSE06+D3(BJ)": 1.44}, "in_r²SCAN+rVV10": {"each_atom's_nearest_in_the_slab_ang": ["O 1.89"], "heights_over_the_clean_slab's_highest_atom_but_H_ang": [2.0], "largest_move_of_a_slab_atom_but_H_ang": 0.11, "bader_charge_e": -0.08, "atoms'_Hirshfeld_moments_muB": [3.9], "moment_of_the_cell_muB": 4.0, "highest_filled_and_lowest_empty_level_on_the_mesh_from_the_vacuum_eV": [-4.08, -1.81]}}, "free_atom's_unpaired_electrons": {"r²SCAN+rVV10": 4.0, "PBEsol": 4.0, "rev-vdW-DF2": 4.0, "HSE06+D3(BJ)": 4.0}, "bulk_metal_cohesive_energy_eV": {"r²SCAN+rVV10": 4.88, "PBEsol": 5.66, "rev-vdW-DF2": 5.03}, "clean_slab_in_r²SCAN+rVV10": {"band_edges_from_the_vacuum_on_a_2x2_mesh_through_Gamma_eV": [-5.46, -1.36]}, "other_runs": "Those of the lone adatom, the clean slab and the other references are in this pair's record of two atoms, and each smaller cluster's in its own.", "notes_on_the_results": {"doubts": ["With 4 Fe a learned potential gave a lower structure that came too near its periodic image, such as an endless chain, so a larger cell may hold a lower and longer shape.", "The program questioned the state or energy of the flat cluster in HSE06+D3(BJ) (dispersion_reference_change)."]}, "run_times": ["relaxations with a learned potential, and not DFT, 5 runs (100 atoms): 2 to 20 s each on one shared H100.", "search for a cluster's structures on the learned potential PET-MAD-S v1.6.0 (100 atoms): 586 s on 8 vCPUs (AMD EPYC).", "search for a cluster's structures on the learned potential PET-OMat-S v1.0.0 (100 atoms): 291 s on 8 vCPUs (AMD EPYC).", "r²SCAN+rVV10 points of a first look at a cluster, in the DFT code, 7 runs (100 atoms): 12 to 19 s each on one H100.", "r²SCAN+rVV10 points of a first look at a cluster (first steps chosen on PET-MAD-S v1.6.0, corrected to them), in the DFT code, 4 runs (100 atoms): 20 to 28 s each on one H100.", "r²SCAN+rVV10 points of a first look at a cluster (first steps chosen on PET-OMat-S v1.0.0, corrected to them), in the DFT code, 7 runs (100 atoms): 20 to 28 s each on one H100.", "r²SCAN+rVV10 points that relax a cluster (first steps chosen on PET-OMat-S v1.0.0, corrected to them), in the DFT code, 5 runs (100 atoms): 20 to 56 s each on one H100.", "r²SCAN+rVV10 points that relax a cluster, in the DFT code, 2 runs (100 atoms): 10 to 12 s each on one H100.", "r²SCAN+rVV10 points that relax a cluster, with the search for lower states (first steps chosen on PET-OMat-S v1.0.0, corrected to them), in the DFT code, 3 runs (100 atoms): 55 to 95 s each on one H100.", "PBEsol points that relax a cluster, with the search for lower states (first steps chosen on PET-OMat-S v1.0.0, corrected to them), in the DFT code, 2 runs (100 atoms): 45 to 58 s each on one H100.", "rev-vdW-DF2 points that relax a cluster, with the search for lower states (first steps chosen on PET-OMat-S v1.0.0, corrected to them), in the DFT code, 2 runs (100 atoms): 40 to 55 s each on one H100.", "HSE06+D3(BJ) single point of a cluster on its slab, with the search for lower states, in the DFT code, 2 runs (100 atoms): 258 to 360 s each on one H100.", "r²SCAN+rVV10 single points of a cluster lifted off its slab, with the search for lower states, in the DFT code, 2 runs (4 atoms): 19 to 22 s each on one H100."]}